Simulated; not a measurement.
{"material": "Fm-3m CoSi₂(111) on Fd-3m Si(111)", "family": "metals on semiconductors and insulators", "design": {"substrate": "Si", "film": "CoSi2", "fit": 1}, "method": "One abrupt interface between two stoichiometric slabs in vacuum, at 0 K, with the film strained to the substrate. Indices are on the axes of each space group's standard setting. Each crystal was relaxed beforehand in r²SCAN+rVV10 in VASP. The learned potential PET-MAD ranked its faces and endings, and with D3 chose the arrangement, and but for magnetic metals and some other magnets set the film's thinning and inner displacements and each slab's far face, which DFT holds as they are. r²SCAN+rVV10 in our DFT code (PAW, 480 eV, dipole correction) relaxed up to 6 Å on each side of the interface, and the same atoms of each slab alone, for up to three pairs of endings. The values are those of the pair with the highest work of separation less the cost of its two cuts, which is the potential's less what the bare slabs gain in DFT. A bare slab of diamond, Si, Ge or SiC is then run again, as a single point, from parallel spins on its atoms that lack a fourth neighbour. If that lowers it by over 0.02 J/m², the joined cell is run from the same start. A cell that spin lowers by over 0.005 J/m², and leaves with a force of over 0.3 eV/Å, is relaxed again with it, and each cell's lowest state counts. That is done for the first pair of endings, and for any other that trails it by less than the first's bare slabs gain plus 0.15 J/m², and their ranking then counts each joined cell's gain too. Band edges are those of the unstrained bulk crystals in HSE06, plus any spin–orbit shift, lined up by the atoms' potentials in each slab's middle, and followed to the interface along any field there.", "check_against_measurements": {"summary": "The barriers were compared with published measurements on 249 pairs, whatever face was measured and with a pair's two barriers related by its measured gap, and were 0.45 eV off for electrons and 0.53 for holes (root mean square), with the largest misses on wide gaps. Their differences between two substrates under one metal beat predicting none, though for electrons only narrowly without the gaps of over 5 eV, but those between two metals on one substrate didn't: they were 0.44 eV off against 0.38, though 70% of those measured at 0.2 eV or more had the right sign. The works were compared with those of 62 pairs, mostly from liquid drops on ceramics or glass and then raised by 28% (the median by which the solid metals' calculated surface energies exceed their liquids' measured surface tensions), and were 0.76 J/m² too high on average, most of all on nitrides, SiC and diamond, and their differences were worse than predicting none (1.04 against 0.54 J/m²). The dipole is unchecked. Where two metals' barriers were calculated to differ by 0.65 eV or more, the measured difference was typically a third of that, so a ranking of metals is the calculation's, and may not hold in real contacts. The 25 electron barriers that were calculated at 0.6 eV or less, with 1.5 eV or more for holes, were 0.5 eV too low on average. About a fifth of the library was added after this comparison: most of its magnets, ordered alloys and semimetals, every crystal of over 24 atoms, and those with Pr, Nd or a noble gas. Eleven electron barriers with those metals, seven of them Cr's, were then 0.77 eV off, or 0.43 without Cr on BN, which was 2.2 eV too low. Three more were stopped unfinished.", "properties": {"electron barrier": {"bar": "missed, with an error in a change of substrate of 0.63 eV, against a bar of 0.40 and 1.31 for predicting no change", "least_change_taken_as_resolved": "0.65 eV"}, "hole barrier": {"bar": "missed, with an error in a change of substrate of 0.80 eV, against a bar of 0.40 and 1.71 for predicting no change", "least_change_taken_as_resolved": "0.8 eV"}}, "failed": {"a barrier's change between two metals on one substrate": "an error of 0.44 eV, against a bar of 0.40 and 0.38 for predicting no change", "work of separation": "an error in a change of 1.04 J/m², against a bar of 0.45 and 0.54 for predicting no change"}}, "known_limit": "Against measurements of liquid metals on crystals with a gap, this method's works of separation did worse than predicting no change. They are those of ideal, clean faces, and can be many times the measured ones, above all on diamond, SiC and nitrides. Our DFT code often warns that a k-mesh, which is shifted off Γ, lacks the crystal's symmetry. For 107 bulk crystals with that warning, the HSE06 gaps were within 0.1 eV of VASP's. Its effect on the slabs is untested.", "warnings": ["Nothing tests how far the two crystals would react in time, or whether this interface could be grown. Other faces, endings or oxygen contents can give very different values."], "caution": "Some of these results are doubtful; see the notes after them.", "substrate": {"formula": "Si", "space_group": "Fd-3m", "lattice_lengths_A": [5.431, 5.431, 5.431], "face": "(111)", "cells_in_the_ending": 1, "outer_planes_before_relaxing": "Si, Si at 0.8 Å", "hse06_gap_eV": 1.12, "r2scan_rvv10_gap_without_spin_orbit_coupling_eV": 0.72, "spin_orbit_coupling_included": false, "bare_ionisation_energy_eV": 5.18, "bare_electron_affinity_eV": 4.06}, "film": {"formula": "CoSi2", "space_group": "Fm-3m", "lattice_lengths_A": [5.308, 5.308, 5.308], "face": "(111)", "cells_in_the_ending": 1, "outer_planes_before_relaxing": "Si, Co at 0.8 Å, Si at 1.5 Å", "on_the_relaxed_bare_face": "each element's outermost atom lies at a depth of 0.0 Å for Si and 0.6 Å for Co", "note": "The lattice lengths are the unstrained crystal's, and the bare levels the strained film's.", "bare_work_function_eV": 5.16}, "fit": "1 cell of CoSi₂(111) on 1 of Si(111), with [1-10] along [10-1], in 12.8 Å² and 29 atoms; the film is strained by +2.3% and +2.3% in the plane and −1.3% along its normal", "values": {"electron_barrier_eV": 0.61, "hole_barrier_eV": 0.51, "work_of_separation_J_per_m2": 2.91, "shortest_distance_across_A": 2.34, "interface_dipole_eV": 0.49}, "standard_errors": {}, "definitions": {"electron_barrier_eV": "The substrate's conduction edge less the Fermi level.", "hole_barrier_eV": "The Fermi level less the substrate's valence edge.", "work_of_separation_J_per_m2": "The energy to part the interface into two relaxed slabs, with the film still strained.", "shortest_distance_across_A": "The shortest distance between an atom of the substrate and one of the film.", "interface_dipole_eV": "How far joining raises the film's levels against the substrate's, from where a common vacuum level puts them."}, "search": ["the learned potential PET-MAD, with D3's dispersion, relaxed 32 placings, and has a work of separation of 2.99 J/m² for this one", "Si ends, before relaxing and in one cell of its face, in Si, Si at 0.8 Å", "CoSi₂ ends, before relaxing and in one cell of its face, in Si, Co at 0.8 Å, Si at 1.5 Å", "the far face of Si, away from the interface, is capped with hydrogen, which the count of atoms includes"], "other_endings": [], "bonding": "shortest distance across 2.34 Å (Co–Si, the film's atom first); contacts within 1.17 times their covalent radii and 0.7 Å of both atoms' shortest: Co–Si 7.8 per nm² at 2.34 Å", "structure": {"cell_A": [[3.84, 0.0, 0.0], [-1.92, 3.326, 0.0], [0.0, 0.0, 50.4]], "symbols": "Si Si Si Si Si Si Si Si Si Si Si Si Si Si Si Si H Si Co Si Si Co Si Si Co Si Si Co Si", "substrate_atoms": 17, "positions_from_the_learned_potential_A": [[0.01, 0.0, 8.52], [1.93, 1.11, 9.28], [1.93, 1.11, 11.63], [0.01, 2.22, 12.41], [-0.0, 2.22, 14.76], [0.0, 0.0, 15.54], [0.0, 0.0, 17.89], [1.92, 1.11, 18.68], [1.92, 1.11, 21.03], [0.0, 2.22, 21.81], [0.0, 2.22, 24.16], [0.0, 0.0, 24.95], [1.91, 3.33, 27.3], [1.91, 1.11, 28.08], [1.91, 1.1, 30.42], [-0.01, 2.21, 31.32], [0.01, 0.01, 7.03], [1.88, 1.14, 43.37], [-0.04, 2.24, 42.78], [3.8, 0.03, 42.06], [-0.04, 2.25, 40.49], [3.79, 0.03, 39.76], [1.88, 1.14, 39.04], [3.79, 0.04, 37.47], [1.87, 1.14, 36.74], [-0.05, 2.25, 36.01], [1.87, 1.14, 34.51], [-0.05, 2.25, 33.64], [3.79, 0.04, 33.18]], "relaxed_positions_A": [[0.01, 0.0, 8.52], [1.93, 1.11, 9.28], [1.93, 1.11, 11.63], [0.01, 2.22, 12.41], [0.0, 2.22, 14.76], [0.0, 0.0, 15.54], [0.0, 0.0, 17.89], [1.92, 1.11, 18.68], [1.92, 1.11, 21.03], [0.0, 2.22, 21.81], [0.0, 2.22, 24.16], [0.0, 0.0, 24.95], [1.91, 3.33, 27.3], [1.91, 1.11, 28.08], [1.91, 1.11, 30.42], [-0.01, 2.22, 31.31], [0.01, 0.01, 7.03], [1.83, 1.17, 43.41], [-0.09, 2.27, 42.82], [3.75, 0.06, 42.1], [-0.09, 2.28, 40.53], [3.74, 0.06, 39.8], [1.83, 1.17, 39.08], [3.8, 0.03, 37.51], [1.88, 1.13, 36.77], [-0.03, 2.24, 36.07], [1.89, 1.13, 34.53], [-0.03, 2.24, 33.66], [3.81, 0.02, 33.26]], "largest_force_eV_per_A": 0.019}, "spins_of_the_dangling_bonds": ["from a start with parallel spins, and in our DFT code's spheres, the one atom with a dangling bond on Si's joining face keeps 0.25 µB when it's bare, and next to none in the joined cell", "spin on the dangling bonds of its joining face lowers Si's bare slab by 0.20 J/m², once it's relaxed again", "starting the dangling bonds with spin lowers the joined cell by next to nothing"], "notes_on_the_results": {"warnings": ["Alone, the slab of Si isn't fully reconstructed, and only its spins keep states out of the depths of its gap. Its bare levels, the dipole and the work may therefore be far from a real surface's, and so may the line-up where the crystals hardly bond.", "The dangling bonds' spins were started only in the collinear ways that the method names, on structures that were found without them. r²SCAN often favours magnetism too much, and the real face may have none."]}, "run_times": ["structure search with the learned potential PET-MAD and D3 (29 atoms): 91 s on 16 vCPUs (AMD EPYC).", "r²SCAN+rVV10 potentials and edges of a bulk crystal in our DFT code (2 atoms): 5 s on 16 vCPUs (Intel Xeon).", "HSE06 band edges of a bulk crystal in our DFT code (2 atoms): 6 s on 16 vCPUs (Intel Xeon).", "r²SCAN+rVV10 relaxation of a slab in our DFT code, 3 runs (12 to 29 atoms): 17 to 57 s each on 16 vCPUs (AMD EPYC, Intel Xeon).", "r²SCAN+rVV10 single point of a slab in our DFT code, 3 runs (12 to 29 atoms): 12 to 125 s each on 16 vCPUs (AMD EPYC, Intel Xeon).", "r²SCAN+rVV10 single point of a slab, from further starts of its spins, in our DFT code, 3 runs (17 to 29 atoms): 22 to 106 s each on 16 vCPUs (AMD EPYC, Intel Xeon).", "r²SCAN+rVV10 relaxation of a slab, from further starts of its spins, in our DFT code (17 atoms): 39 s on 16 vCPUs (AMD EPYC).", "HSE06 band edges of Si, at listed points and over the zone, in our DFT code (2 atoms): 7 s on 16 vCPUs (AMD EPYC)."]}